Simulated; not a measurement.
{"series": "On CuCl(110), one Cu atom takes one PEt₃ after another", "what_changes": "their number", "about": "These values are gathered from the members' own records, and the series may have further members that aren't given here. A pair of members is compared in the methods that have both. The methods disagree on it if two put it in opposite orders, each by more than any stated margin, and it's otherwise too close to tell if one is within that margin. Signs are counted likewise. A percentage is null where the mean size is within the margin. Agreement between methods doesn't show that they're right.", "quantities": [{"quantity": "the energy to take up the last ligand, in eV"}, {"quantity": "the energy for the atom to leave with its ligands, in eV"}, {"quantity": "the energy of the whole removal from this site, in eV"}, {"quantity": "the energy of the whole removal from the bulk crystal, in eV", "methods_and_checks": ["A model of a step in thermal atomic layer etching. Materials and reagents are varied systematically, so this pair needn't be a known or workable etch. Each value is the energy of its equation's right side less the left, so a large positive one is a very unfavourable step. What isn't in square brackets is a gas. Each gas is the one written molecule, though some would condense or form dimers, as those of Al and Ga do strongly. Plane-wave PAW DFT, with no zero-point terms. Learned potentials proposed the structures, r²SCAN+rVV10 converged them, and any other method is a single point on those. RPBE has no dispersion term, so can put a state that dispersion binds, as it does a large adsorbed molecule, far too high. This sort of step hasn't been checked against measurements on surfaces. With two or more ligands on the atom, one search alone can miss a far lower form. "], "agreement": {"margin": 0.03, "all methods but RPBE": {"on_each_pair's_order": {"agree": 1, "disagree": 0}}, "all methods": {"on_each_pair's_order": {"agree": 1, "disagree": 0}}, "HSE06-D3(BJ) against r²SCAN+rVV10": {"on_each_pair's_order": {"agree": 1, "disagree": 0}, "mean_difference": 0.265, "mean_absolute_difference_as_percent_of_the_mean_size": 43.4}, "rev-vdW-DF2 against r²SCAN+rVV10": {"on_each_pair's_order": {"agree": 1, "disagree": 0}, "mean_difference": -0.055, "mean_absolute_difference_as_percent_of_the_mean_size": 17.2}, "ωB97M-V against r²SCAN+rVV10": {"on_each_pair's_order": {"agree": 1, "disagree": 0}, "mean_difference": 0.21, "mean_absolute_difference_as_percent_of_the_mean_size": 34.4}, "RPBE against r²SCAN+rVV10": {"on_each_pair's_order": {"agree": 1, "disagree": 0}, "mean_difference": -0.405, "mean_absolute_difference_as_percent_of_the_mean_size": 66.4}}}]}